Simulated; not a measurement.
{"material": "P-4m2 InGaP₂(100) [zincblende (110)] on P-3m1 HfS₂(0001)", "family": "junctions of semiconductors and insulators", "design": {"substrate": "HfS2", "film": "InGaP2", "fit": 1}, "method": "One abrupt interface between two stoichiometric slabs in vacuum, at 0 K, with the film strained to the substrate. Indices are on the axes of each space group's standard setting. Each crystal was relaxed beforehand in r²SCAN+rVV10 in VASP. The learned potential PET-MAD ranked its faces and endings, and with D3 chose the arrangement, and but for magnetic metals and some other magnets set the film's thinning and inner displacements and each slab's far face, which DFT holds as they are. r²SCAN+rVV10 in our DFT code (PAW, 480 eV, dipole correction) relaxed up to 6 Å on each side of the interface, and the same atoms of each slab alone, for up to three pairs of endings. The values are those of the pair with the highest work of separation less the cost of its two cuts, which is the potential's less what the bare slabs gain in DFT. Band edges are those of the unstrained bulk crystals in HSE06, plus any spin–orbit shift from r²SCAN in VASP, lined up by the atoms' potentials in each slab's middle, and followed to the interface along any field there.", "check_against_measurements": {"summary": "The valence offsets were compared with published measurements on 103 pairs, whatever face was measured, and the conduction offsets on 40, many of them derived from measured gaps. They were 0.91 and 0.93 eV off (root mean square). Half of the valence offsets were within 0.38 eV, but 19 missed by over 1 eV, and the worst by 3.9 eV. Sorted afterwards, those with a face that is said to be made neutral by a partly filled plane, or with a warning of a field, did no better than predicting no change, and those with a gap of over 6 eV were about 1.2 eV off. The work and the dipole are unchecked. About a fifth of the library was added after this comparison: most of its magnets, ordered alloys and semimetals, every crystal of over 24 atoms, and those with Pr, Nd or a noble gas.", "properties": {"valence offset": {"bar": "missed, with a mean error in a change of 0.92 eV, against a bar of 0.35 and 1.76 for predicting no change", "least_change_taken_as_resolved": "0.95 eV"}, "conduction offset": {"bar": "missed, with a mean error in a change of 0.70 eV, against a bar of 0.35 and 1.42 for predicting no change", "least_change_taken_as_resolved": "0.95 eV"}}}, "warnings": ["Under this face, InGaP₂'s ordered cell has planes with unlike shares of In and Ga, where a random alloy's are alike. So its bare levels and the values belong to this ordering and ending, and needn't be the alloy's.", "InGaP₂ is a small ordered cell, which stands for a crystal whose mixed atoms are usually disordered. Its gap and band edges may differ from a random one's by a few tenths of an eV.", "Nothing tests how far the two crystals would react in time, or whether this interface could be grown. Other faces, endings or oxygen contents can give very different values."], "substrate": {"formula": "HfS2", "space_group": "P-3m1", "lattice_lengths_A": [3.63, 3.63, 5.885], "face": "(0001)", "cells_in_the_ending": 1, "outer_planes_before_relaxing": "S, Hf at 1.4 Å, S at 2.9 Å", "on_the_relaxed_bare_face": "each element's outermost atom lies at a depth of 0.0 Å for S and 1.4 Å for Hf", "hse06_gap_eV": 1.85, "r2scan_rvv10_gap_without_spin_orbit_coupling_eV": 1.33, "spin_orbit_coupling_included": true, "bare_ionisation_energy_eV": 6.81, "bare_electron_affinity_eV": 4.96}, "film": {"formula": "InGaP2", "space_group": "P-4m2", "lattice_lengths_A": [3.985, 3.985, 5.709], "face": "(100)", "cells_in_the_ending": 1, "outer_planes_before_relaxing": "InP, GaP at 2.0 Å", "on_the_relaxed_bare_face": "each element's outermost atom lies at a depth of 0.0 Å for P, 0.6 Å for In and 2.1 Å for Ga", "note": "The lattice lengths are the unstrained crystal's, and the bare levels the strained film's.", "hse06_gap_eV": 1.78, "r2scan_rvv10_gap_without_spin_orbit_coupling_eV": 1.39, "spin_orbit_coupling_included": true, "bare_ionisation_energy_eV": 5.46, "bare_electron_affinity_eV": 3.68}, "fit": "5 cells of InGaP₂(100) on 10 of HfS₂(0001), with [021] along [5-4-10], in 114.1 Å² and 240 atoms; the film is strained by +4.2% and −3.8% in the plane and −0.7% along its normal", "values": {"valence_offset_eV": 1.1, "conduction_offset_eV": 1.03, "work_of_separation_J_per_m2": 0.24, "shortest_distance_across_A": 3.16, "interface_dipole_eV": -0.25, "alignment": "staggered (type II), with the lower conduction edge in HfS₂ and the higher valence edge in InGaP₂"}, "standard_errors": {}, "definitions": {"valence_offset_eV": "The film's valence edge less the substrate's.", "conduction_offset_eV": "The film's conduction edge less the substrate's.", "work_of_separation_J_per_m2": "The energy to part the interface into two relaxed slabs, with the film still strained.", "shortest_distance_across_A": "The shortest distance between an atom of the substrate and one of the film.", "interface_dipole_eV": "How far joining raises the film's levels against the substrate's, from where a common vacuum level puts them."}, "search": ["the learned potential PET-MAD, with D3's dispersion, relaxed 32 placings of 2 pairs of endings, and has a work of separation of 0.30 J/m² for this one", "HfS₂ ends, before relaxing and in one cell of its face, in S, Hf at 1.4 Å, S at 2.9 Å", "InGaP₂ ends, before relaxing and in one cell of its face, in InP, GaP at 2.0 Å", "InGaP₂'s indices are on its ordered cell's axes, and its (100) is the (110) face of its parent zincblende"], "other_endings": ["in the same DFT with InGaP₂ ending in GaP, InP at 2.0 Å, which ranks 0.04 J/m² behind: valence offset +0.96 eV, conduction offset +0.89 eV, dipole −0.11 eV and work of separation 0.21 J/m², with a bare ionisation energy of 5.75 eV for InGaP₂ and P–S nearest across (its joined cell's furthest atom, of Ga, moved 0.60 Å)"], "bonding": "shortest distance across 3.16 Å (P–S, the film's atom first); contacts within 1.17 times their covalent radii and 0.7 Å of both atoms' shortest: none", "structure": {"cell_A": [[-1.815, 9.431, 0.0], [-10.889, -6.287, 0.0], [0.0, 0.0, 60.48]], "symbols": "S Hf S S Hf S S Hf S S Hf S S Hf S S Hf S S Hf S S Hf S S Hf S S Hf S S Hf S S Hf S S Hf S S Hf S S Hf S S Hf S S Hf S S Hf S S Hf S S Hf S S Hf S S Hf S S Hf S S Hf S S Hf S S Hf S S Hf S S Hf S S Hf S S Hf S S Hf S S Hf S S Hf S S Hf S S Hf S S Hf S S Hf S S Hf S S Hf S S Hf S Ga P In P Ga P In P Ga P In P Ga P In P Ga P In P Ga P In P Ga P In P Ga P In P Ga P In P Ga P In P Ga P In P Ga P In P Ga P In P Ga P In P Ga P In P Ga P In P Ga P In P Ga P In P Ga P In P Ga P In P Ga P In P Ga P In P Ga P In P Ga P In P Ga P In P Ga P In P Ga P In P Ga P In P Ga P In P Ga P In P", "substrate_atoms": 120, "positions_from_the_learned_potential_A": [[-7.26, -2.1, 7.47], [-9.08, -3.16, 8.91], [-9.08, -1.06, 10.34], [-7.26, -2.1, 13.35], [-9.07, -3.14, 14.79], [-9.07, -1.05, 16.23], [-7.26, -2.1, 19.24], [-9.07, -3.14, 20.68], [-9.07, -1.05, 22.11], [-7.24, -2.12, 25.06], [-9.06, -3.17, 26.49], [-9.05, -1.08, 27.94], [-9.08, 1.04, 7.47], [-10.89, -0.01, 8.91], [-10.89, 2.09, 10.34], [-9.07, 1.05, 13.35], [-10.89, -0.0, 14.79], [-10.89, 2.1, 16.23], [-9.07, 1.05, 19.24], [-10.89, -0.0, 20.68], [-10.89, 2.1, 22.11], [-9.06, 1.02, 25.05], [-10.86, -0.03, 26.5], [-10.84, 2.06, 27.93], [-5.45, 7.33, 7.47], [-7.27, 6.27, 8.91], [-5.45, -1.06, 10.34], [-3.63, -2.1, 13.35], [-7.26, 6.29, 14.79], [-5.44, -1.05, 16.23], [-3.63, -2.1, 19.24], [-7.26, 6.29, 20.68], [-5.44, -1.05, 22.11], [-5.39, 7.33, 25.14], [-7.25, 6.27, 26.49], [-5.47, -1.06, 27.92], [-5.45, 1.04, 7.47], [-7.27, -0.01, 8.91], [-7.26, 2.09, 10.34], [-5.44, 1.05, 13.35], [-7.26, -0.0, 14.79], [-7.26, 2.1, 16.23], [-5.44, 1.05, 19.24], [-7.26, -0.0, 20.68], [-7.26, 2.1, 22.11], [-5.4, 1.04, 25.1], [-7.25, -0.02, 26.47], [-7.26, 2.08, 27.93], [-7.26, 4.18, 7.47], [-9.08, 3.13, 8.91], [-9.08, 5.23, 10.34], [-7.26, 4.19, 13.35], [-9.07, 3.14, 14.79], [-9.07, 5.24, 16.23], [-7.26, 4.19, 19.24], [-9.07, 3.14, 20.68], [-9.07, 5.24, 22.11], [-7.23, 4.18, 25.07], [-9.06, 3.13, 26.47], [-9.06, 5.21, 27.96], [-1.82, 1.04, 7.47], [-3.64, -0.01, 8.91], [-3.63, 2.09, 10.34], [-1.81, 1.05, 13.35], [-3.63, -0.0, 14.79], [-3.63, 2.1, 16.23], [-1.81, 1.05, 19.24], [-3.63, -0.0, 20.68], [-3.63, 2.1, 22.11], [-1.8, 1.02, 25.16], [-3.63, -0.01, 26.57], [-3.64, 2.08, 28.03], [-3.63, 4.18, 7.47], [-5.45, 3.13, 8.91], [-5.45, 5.23, 10.34], [-3.63, 4.19, 13.35], [-5.44, 3.14, 14.79], [-5.44, 5.24, 16.23], [-3.63, 4.19, 19.24], [-5.44, 3.14, 20.68], [-5.44, 5.24, 22.11], [-3.58, 4.18, 25.15], [-5.43, 3.14, 26.53], [-5.47, 5.22, 27.97], [-10.89, 4.18, 7.47], [-1.82, 9.42, 8.91], [-10.89, -4.2, 10.34], [-9.07, -5.24, 13.35], [0.0, 0.0, 14.79], [-10.89, -4.19, 16.23], [-9.07, -5.24, 19.24], [0.0, 0.0, 20.68], [-10.89, -4.19, 22.11], [-10.9, 4.15, 25.08], [-12.67, 3.1, 26.56], [-10.83, -4.22, 27.96], [-10.89, -2.1, 7.47], [-1.82, 3.13, 8.91], [-1.82, 5.23, 10.34], [-10.89, -2.1, 13.35], [-1.81, 3.14, 14.79], [-1.81, 5.24, 16.23], [-10.89, -2.1, 19.24], [-1.81, 3.14, 20.68], [-1.81, 5.24, 22.11], [-10.91, -2.14, 25.1], [-1.79, 3.1, 26.59], [-1.75, 5.23, 28.04], [-1.82, 7.33, 7.47], [-3.64, 6.27, 8.91], [-3.63, 8.38, 10.34], [-1.81, 7.33, 13.35], [-3.63, 6.29, 14.79], [-3.63, 8.38, 16.23], [-1.81, 7.33, 19.24], [-3.63, 6.29, 20.68], [-3.63, 8.38, 22.11], [-1.84, 7.3, 25.14], [-3.62, 6.26, 26.6], [-3.62, 8.36, 28.09], [-6.06, -2.93, 52.3], [-7.14, 4.42, 53.01], [-8.17, 3.33, 50.92], [-4.89, -1.67, 50.73], [-5.82, -2.68, 48.78], [-7.1, 4.45, 48.85], [-8.17, 3.32, 46.84], [-4.9, -1.68, 46.84], [-5.8, -2.66, 44.86], [-7.08, 4.48, 44.86], [-8.17, 3.32, 42.88], [-4.9, -1.68, 42.88], [-5.8, -2.66, 40.9], [-7.08, 4.48, 40.91], [-8.17, 3.32, 38.93], [-4.9, -1.68, 38.93], [-5.8, -2.66, 36.95], [-7.08, 4.48, 36.95], [-8.18, 3.33, 34.98], [-4.9, -1.68, 35.0], [-5.76, -2.65, 32.98], [-7.07, 4.48, 32.98], [-8.41, 3.08, 31.39], [-5.01, -1.81, 30.92], [-2.07, 1.47, 52.3], [-1.34, -0.61, 53.01], [-4.17, 7.73, 50.92], [-0.9, 2.74, 50.73], [-1.83, 1.72, 48.78], [-1.3, -0.58, 48.85], [-4.17, 7.73, 46.84], [-0.9, 2.72, 46.84], [-1.81, 1.74, 44.86], [-1.27, -0.55, 44.86], [-4.17, 7.73, 42.88], [-0.9, 2.72, 42.88], [-1.81, 1.74, 40.9], [-1.27, -0.55, 40.91], [-4.17, 7.73, 38.93], [-0.9, 2.72, 38.93], [-1.81, 1.74, 36.95], [-1.27, -0.55, 36.95], [-4.17, 7.74, 34.96], [-0.92, 2.72, 34.99], [-1.81, 1.75, 32.98], [-1.28, -0.55, 32.94], [-4.37, 7.51, 31.25], [-1.03, 2.58, 30.92], [-8.96, -0.42, 52.3], [-8.23, -2.5, 53.01], [-9.25, -3.59, 50.92], [-7.79, 0.85, 50.73], [-8.72, -0.16, 48.78], [-8.19, -2.46, 48.85], [-9.25, -3.59, 46.84], [-7.8, 0.83, 46.84], [-8.71, -0.15, 44.86], [-8.17, -2.43, 44.86], [-9.25, -3.59, 42.88], [-7.8, 0.83, 42.88], [-8.71, -0.15, 40.9], [-8.17, -2.43, 40.91], [-9.25, -3.59, 38.93], [-7.8, 0.83, 38.93], [-8.71, -0.15, 36.95], [-8.17, -2.43, 36.95], [-9.26, -3.59, 34.98], [-7.82, 0.83, 34.98], [-8.7, -0.13, 32.96], [-8.15, -2.42, 32.99], [-9.51, -3.82, 31.43], [-7.92, 0.72, 30.9], [-4.97, 3.98, 52.3], [-4.24, 1.9, 53.01], [-5.26, 0.82, 50.92], [-3.8, 5.25, 50.73], [-4.73, 4.24, 48.78], [-4.2, 1.94, 48.85], [-5.26, 0.81, 46.84], [-3.81, 5.23, 46.84], [-4.72, 4.26, 44.86], [-4.18, 1.97, 44.86], [-5.26, 0.81, 42.88], [-3.81, 5.23, 42.88], [-4.72, 4.26, 40.9], [-4.18, 1.97, 40.91], [-5.26, 0.81, 38.93], [-3.81, 5.23, 38.93], [-4.72, 4.26, 36.95], [-4.18, 1.97, 36.95], [-5.28, 0.82, 34.98], [-3.82, 5.24, 34.99], [-4.7, 4.28, 32.97], [-4.18, 1.97, 32.98], [-5.51, 0.55, 31.39], [-3.95, 5.1, 30.91], [-11.87, 2.1, 52.3], [-11.14, 0.01, 53.01], [-1.27, 5.22, 50.92], [-10.7, 3.36, 50.73], [-11.63, 2.35, 48.78], [-11.1, 0.05, 48.85], [-1.27, 5.21, 46.84], [-10.7, 3.35, 46.84], [-11.61, 2.37, 44.86], [-11.07, 0.08, 44.86], [-1.27, 5.21, 42.88], [-10.7, 3.35, 42.88], [-11.61, 2.37, 40.9], [-11.07, 0.08, 40.91], [-1.27, 5.21, 38.93], [-10.7, 3.35, 38.93], [-11.61, 2.37, 36.95], [-11.07, 0.08, 36.95], [-1.27, 5.23, 34.95], [-10.72, 3.34, 34.98], [-11.6, 2.38, 32.95], [-11.08, 0.07, 32.92], [-1.53, 4.96, 31.29], [-10.81, 3.27, 30.91]], "relaxed_positions_A": [[-7.26, -2.1, 7.47], [-9.08, -3.16, 8.91], [-9.08, -1.06, 10.34], [-7.26, -2.1, 13.35], [-9.07, -3.14, 14.79], [-9.07, -1.05, 16.23], [-7.26, -2.1, 19.24], [-9.07, -3.14, 20.68], [-9.07, -1.05, 22.11], [-7.25, -2.12, 25.05], [-9.06, -3.16, 26.49], [-9.05, -1.07, 27.94], [-9.08, 1.04, 7.47], [-10.89, -0.01, 8.91], [-10.89, 2.09, 10.34], [-9.07, 1.05, 13.35], [-10.89, 0.0, 14.79], [-10.89, 2.1, 16.23], [-9.07, 1.05, 19.24], [-10.89, 0.0, 20.68], [-10.89, 2.1, 22.11], [-9.06, 1.02, 25.05], [-10.86, -0.02, 26.5], [-10.85, 2.06, 27.93], [-5.45, 7.33, 7.47], [-7.27, 6.27, 8.91], [-5.45, -1.06, 10.34], [-3.63, -2.1, 13.35], [-7.26, 6.29, 14.79], [-5.44, -1.05, 16.23], [-3.63, -2.1, 19.24], [-7.26, 6.29, 20.68], [-5.44, -1.05, 22.11], [-5.4, 7.33, 25.11], [-7.25, 6.27, 26.49], [-5.46, -1.07, 27.91], [-5.45, 1.04, 7.47], [-7.27, -0.01, 8.91], [-7.26, 2.09, 10.34], [-5.44, 1.05, 13.35], [-7.26, 0.0, 14.79], [-7.26, 2.1, 16.23], [-5.44, 1.05, 19.24], [-7.26, 0.0, 20.68], [-7.26, 2.1, 22.11], [-5.41, 1.05, 25.08], [-7.24, -0.02, 26.48], [-7.26, 2.08, 27.92], [-7.26, 4.18, 7.47], [-9.08, 3.13, 8.91], [-9.08, 5.23, 10.34], [-7.26, 4.19, 13.35], [-9.07, 3.14, 14.79], [-9.07, 5.24, 16.23], [-7.26, 4.19, 19.24], [-9.07, 3.14, 20.68], [-9.07, 5.24, 22.11], [-7.24, 4.18, 25.06], [-9.06, 3.12, 26.48], [-9.06, 5.21, 27.95], [-1.82, 1.04, 7.47], [-3.64, -0.01, 8.91], [-3.63, 2.09, 10.34], [-1.81, 1.05, 13.35], [-3.63, 0.0, 14.79], [-3.63, 2.1, 16.23], [-1.81, 1.05, 19.24], [-3.63, 0.0, 20.68], [-3.63, 2.1, 22.11], [-1.81, 1.02, 25.12], [-3.63, -0.01, 26.55], [-3.63, 2.08, 28.01], [-3.63, 4.18, 7.47], [-5.45, 3.13, 8.91], [-5.45, 5.23, 10.34], [-3.63, 4.19, 13.35], [-5.44, 3.14, 14.79], [-5.44, 5.24, 16.23], [-3.63, 4.19, 19.24], [-5.44, 3.14, 20.68], [-5.44, 5.24, 22.11], [-3.59, 4.18, 25.12], [-5.43, 3.14, 26.52], [-5.46, 5.22, 27.95], [-10.89, 4.18, 7.47], [-1.82, 9.42, 8.91], [-10.89, -4.2, 10.34], [-9.07, -5.24, 13.35], [0.0, 0.0, 14.79], [-10.89, -4.19, 16.23], [-9.07, -5.24, 19.24], [0.0, 0.0, 20.68], [-10.89, -4.19, 22.11], [-10.88, 4.16, 25.06], [-12.67, 3.12, 26.54], [-10.84, -4.22, 27.95], [-10.89, -2.1, 7.47], [-1.82, 3.13, 8.91], [-1.82, 5.23, 10.34], [-10.89, -2.1, 13.35], [-1.81, 3.14, 14.79], [-1.81, 5.24, 16.23], [-10.89, -2.1, 19.24], [-1.81, 3.14, 20.68], [-1.81, 5.24, 22.11], [-10.9, -2.13, 25.09], [-1.79, 3.11, 26.56], [-1.77, 5.23, 28.0], [-1.82, 7.33, 7.47], [-3.64, 6.27, 8.91], [-3.63, 8.38, 10.34], [-1.81, 7.33, 13.35], [-3.63, 6.29, 14.79], [-3.63, 8.38, 16.23], [-1.81, 7.33, 19.24], [-3.63, 6.29, 20.68], [-3.63, 8.38, 22.11], [-1.83, 7.31, 25.1], [-3.62, 6.26, 26.56], [-3.61, 8.36, 28.03], [-6.06, -2.93, 52.33], [-7.15, 4.42, 53.04], [-8.17, 3.33, 50.94], [-4.89, -1.66, 50.76], [-5.82, -2.68, 48.81], [-7.11, 4.46, 48.88], [-8.17, 3.33, 46.87], [-4.9, -1.68, 46.87], [-5.81, -2.66, 44.89], [-7.08, 4.48, 44.89], [-8.17, 3.33, 42.91], [-4.9, -1.68, 42.91], [-5.81, -2.66, 40.93], [-7.08, 4.48, 40.94], [-8.17, 3.33, 38.96], [-4.9, -1.68, 38.96], [-5.81, -2.66, 36.98], [-7.08, 4.48, 36.98], [-8.18, 3.33, 35.01], [-4.9, -1.68, 35.01], [-5.78, -2.65, 33.01], [-7.07, 4.48, 33.0], [-8.42, 3.07, 31.44], [-5.01, -1.82, 30.95], [-2.07, 1.47, 52.33], [-1.34, -0.61, 53.04], [-4.18, 7.73, 50.94], [-0.9, 2.74, 50.76], [-1.83, 1.72, 48.81], [-1.3, -0.57, 48.88], [-4.18, 7.73, 46.87], [-0.91, 2.72, 46.87], [-1.81, 1.74, 44.89], [-1.28, -0.55, 44.89], [-4.18, 7.73, 42.91], [-0.91, 2.72, 42.91], [-1.81, 1.74, 40.93], [-1.28, -0.55, 40.94], [-4.18, 7.73, 38.96], [-0.91, 2.72, 38.96], [-1.81, 1.74, 36.98], [-1.28, -0.55, 36.98], [-4.18, 7.73, 35.0], [-0.91, 2.72, 35.01], [-1.8, 1.76, 33.01], [-1.27, -0.55, 32.98], [-4.39, 7.48, 31.36], [-1.03, 2.58, 30.94], [-8.97, -0.42, 52.33], [-8.23, -2.5, 53.04], [-9.26, -3.58, 50.94], [-7.8, 0.85, 50.76], [-8.73, -0.16, 48.81], [-8.2, -2.46, 48.88], [-9.26, -3.59, 46.87], [-7.8, 0.84, 46.87], [-8.71, -0.14, 44.89], [-8.17, -2.43, 44.89], [-9.26, -3.59, 42.91], [-7.8, 0.84, 42.91], [-8.71, -0.14, 40.93], [-8.17, -2.43, 40.94], [-9.26, -3.59, 38.96], [-7.8, 0.84, 38.96], [-8.71, -0.14, 36.98], [-8.17, -2.43, 36.98], [-9.26, -3.59, 35.01], [-7.82, 0.83, 35.01], [-8.69, -0.12, 32.99], [-8.15, -2.42, 33.01], [-9.51, -3.83, 31.46], [-7.92, 0.71, 30.93], [-4.97, 3.98, 52.33], [-4.24, 1.9, 53.04], [-5.27, 0.82, 50.94], [-3.8, 5.25, 50.76], [-4.73, 4.24, 48.81], [-4.2, 1.94, 48.88], [-5.27, 0.81, 46.87], [-3.81, 5.24, 46.87], [-4.72, 4.26, 44.89], [-4.18, 1.97, 44.89], [-5.27, 0.81, 42.91], [-3.81, 5.24, 42.91], [-4.72, 4.26, 40.93], [-4.18, 1.97, 40.94], [-5.27, 0.81, 38.96], [-3.81, 5.24, 38.96], [-4.72, 4.26, 36.98], [-4.18, 1.97, 36.98], [-5.27, 0.82, 35.01], [-3.82, 5.24, 35.01], [-4.7, 4.28, 33.0], [-4.18, 1.98, 32.99], [-5.51, 0.55, 31.44], [-3.93, 5.1, 30.93], [-11.87, 2.1, 52.33], [-11.14, 0.02, 53.04], [-1.27, 5.22, 50.94], [-10.7, 3.37, 50.76], [-11.63, 2.35, 48.81], [-11.1, 0.05, 48.88], [-1.27, 5.21, 46.87], [-10.71, 3.35, 46.87], [-11.62, 2.37, 44.89], [-11.08, 0.08, 44.89], [-1.27, 5.21, 42.91], [-10.71, 3.35, 42.91], [-11.62, 2.37, 40.93], [-11.08, 0.08, 40.94], [-1.27, 5.21, 38.96], [-10.71, 3.35, 38.96], [-11.62, 2.37, 36.98], [-11.08, 0.08, 36.98], [-1.27, 5.22, 35.0], [-10.72, 3.34, 35.0], [-11.6, 2.39, 32.99], [-11.07, 0.09, 32.97], [-1.52, 4.95, 31.4], [-10.82, 3.26, 30.94]], "largest_force_eV_per_A": 0.03}, "run_times": ["structure search with the learned potential PET-MAD and D3 (240 atoms): 285 s on 16 vCPUs (Intel Xeon).", "r²SCAN+rVV10 potentials and edges of a bulk crystal in our DFT code, 2 runs (3 to 4 atoms): 5 s each on 16 vCPUs (AMD EPYC).", "HSE06 band edges of a bulk crystal in our DFT code, 2 runs (3 to 4 atoms): 8 s each on 16 vCPUs (AMD EPYC).", "r²SCAN+rVV10 relaxation of a slab in our DFT code, 5 runs (120 to 240 atoms): 42 to 820 s each on 16 vCPUs (AMD EPYC, Intel Xeon).", "r²SCAN+rVV10 single point of a slab in our DFT code, 2 runs (240 atoms): 443 to 524 s each on 60 vCPUs (AMD EPYC).", "r²SCAN+rVV10 single point of a slab in our DFT code, 3 runs (120 atoms): 57 to 134 s each on 16 vCPUs (AMD EPYC, Intel Xeon)."]}